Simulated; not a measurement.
{"reaction": "ScBr3 + SiCl4 → ScBr2Cl + SiBrCl3", "what": "Exchange of ligands in the gas: Br on Sc changes places with Cl on the Si of SiCl4.", "about": "One reaction of two uncharged molecules in the gas. The first is a precursor for atomic layer or chemical vapour deposition, a fragment of one or the product of its earlier exchanges, and the other a co-reactant, etchant, by-product or radical that it may meet. Such reactions run where doses overlap, and are only analogues of those on a surface. The reaction was listed by rule, so the same pair may react faster in another way, and its molecules may never have been made. Each is taken as a monomer, though some, such as BH3 and many of Al's, dimerise. Formulas show which atoms are joined, and no multiple bonds.", "method": {"program": "PySCF 2.15.1, in Gaussian basis sets with density fitting. Elements beyond Kr have scalar-relativistic core potentials, and lighter ones no relativity.", "search": "The learned potential OrbMol-v2 searched each molecule's shapes, conformers and spins. It sought the path from random guesses with the bonds half made, and by drawing the free molecules together, and followed each saddle down on both sides. Isomers of one complex are taken to interconvert freely.", "structures": "The lowest few forms of each molecule and the lowest path's saddles were relaxed in ωB97X-D3(BJ), in def2-TZVP with def2-SVP on C and H. So were that path's intermediates, and the reactants' complex and the deepest one where the potential binds them by over 34 kJ/mol, in one whole spin. That functional also gave the harmonic vibrations (by finite differences), the dipoles, the Mayer bond orders and the Hirshfeld charges, whose free atoms are spherical, spin-restricted Hartree–Fock ones.", "energies": "Single points on those structures in def2-TZVPD, with no counterpoise correction. ωB97M-V is the main method, and each molecule has the spin that is lowest in it. Open shells are unrestricted, and so is a singlet saddle, pair's complex or molecule with a partly filled d shell, where ωB97X-D3(BJ) finds that lower. Those states were tested for stability only in that functional, from which the others start. The d⁰ molecules of Cr, Ru and Os were tested too, unless a doubt says otherwise, but are taken as open shells only where all four functionals prefer that by 8 kJ/mol or more, since exact exchange favours it. Other singlet molecules are restricted and untested. r²SCAN has no exact exchange, and usually puts barriers too low. Spin–orbit coupling is left out, but for the levels of free O, OH and halogen atoms, which are from separate first-order PBE0 runs in our DFT code.", "CCSD(T)": "On restricted Hartree–Fock orbitals with a frozen core, in def2-TZVPP, plus MP2's change on going to def2-QZVPP. It isn't extrapolated to a complete basis. Transition metals' outer s and p shells, and the d shells of Ga to Br and In to I, are correlated in these valence bases with no counterpoise correction, which overbinds their saddles and complexes (by up to 26 kJ/mol, or 39%, in a few tests in MP2).", "thermal_terms": "Ideal gases at 1 bar, of rigid rotors with unscaled harmonic vibrations, each in one conformer. The entropy of modes under about 100 cm⁻¹ is damped by Grimme's formula. All the methods share these terms.", "rates": "Transition-state theory from the free reactants over each saddle, with Eckart's tunnelling. That is in series with their meeting, as hard spheres 5 Å across, and with the products' parting, by detailed balance with such a meeting (or for a single product, with its falling apart at kT/h). They're forward rates, in the limit of high pressure, with any complex in a steady state. An error of 10 kJ/mol changes one eightfold at 300 °C. The shared entropies' error can be tenfold too, and isn't in the spread."}, "known_errors": ["Against measurements on small molecules, ωB97M-V missed three of our five marks. Its reaction enthalpies are off by 7 kJ/mol on average (8%) in 27 cases with no transition metal, which passed, and by 20 (24%) in 14 with one, which missed. Its 16 rates of abstraction are off threefold on average, which passed. Its 12 other rates are off twentyfold, and their changes between like cases by 106%, which missed. The worst are its only two of transition metals: Ti(NMe2)4 with NH3 is ten million times too slow, for no known reason, and Fe(CO)4 with H2, which changes spin, 20,000 times too fast. Its 20 activation energies are off by 7 kJ/mol (42%), which missed. In that order CCSD(T), which lacks that Ti case, is off by 6%, 16%, elevenfold, eightfold and 21%. Four more cases have no calculated rate. Nearly all the rates are of silanes and germanes, and none is of Mo, W, Ru, Rh or Ir, nor of an exchange between centres, a silylation, an addition to an oxo or a transfer of O.", "In 47 random cases with a rate, most of them small, a separate search from other random starts gave one over ten times higher in 1 (2%), by 300,000 times, and over ten times lower in 2.", "DFT refines only the potential's lowest saddle for a stage, unless that fails. "], "molecules": {"ScBr3": {"spin": "singlet", "reacting_bonds": ["Sc–Br 2.41 Å, order 1.12"], "charges_e": ["Sc +0.59"], "dipole_D": 0.01, "symmetry_number": 6}, "SiCl4": {"spin": "singlet", "reacting_bonds": ["Si–Cl 2.02 Å, order 1.25"], "charges_e": ["Si +0.34"], "dipole_D": 0.01, "symmetry_number": 12}, "ScBr2Cl": {"spin": "singlet", "reacting_bonds": ["Sc–Cl 2.26 Å, order 1.11"], "charges_e": ["Sc +0.63"], "dipole_D": 0.03, "symmetry_number": 2}, "SiBrCl3": {"spin": "singlet", "reacting_bonds": ["Si–Br 2.18 Å, order 1.25"], "charges_e": ["Si +0.32"], "dipole_D": 0.09, "symmetry_number": 3}}, "reaction_enthalpy_at_298_K_kJ_mol": {"ωB97M-V": 7.5, "PW6B95-D3(BJ)": 7.6, "PBE0-D3(BJ)": 7.0, "r²SCAN-D4": 8.3, "CCSD(T)": 8.7, "range": "1.7 kJ/mol, of values near zero", "signs": "agree"}, "of_which_zero_point_kJ_mol": -0.5, "reaction_entropy_at_298_K_J_mol_K": 22.9, "ωB97M-V_reaction_free_energy_at_1_bar_kJ_mol": {"100 °C": -1.1, "200 °C": -3.4, "300 °C": -5.8, "400 °C": -8.1}, "paths": [{"whole_spin": "singlet", "tries": 192, "path": "The lowest found. A lower one may exist.", "stages": [{"saddle_between": "the reactants' complex and the products' complex, by descents in DFT", "imaginary_mode_cm-1": "87i", "enthalpy_over_the_free_reactants_at_298_K_kJ_mol": {"ωB97M-V": 43.2, "PW6B95-D3(BJ)": 35.4, "PBE0-D3(BJ)": 34.9, "r²SCAN-D4": 42.1, "CCSD(T)": 42.1, "range": "8.3 kJ/mol, 21% of their mean size", "signs": "agree"}, "of_which_zero_point_kJ_mol": 1.2, "entropy_at_298_K_J_mol_K": -166.0, "parting": ["Sc–Br 2.56 Å, order 0.63", "Si–Cl 2.34 Å, order 0.67"], "forming": ["Sc–Cl 2.44 Å, order 0.60", "Si–Br 2.52 Å, order 0.66"], "charge_on_the_first_reactants_atoms_e": -0.01, "structure_Å": "Sc 0.00 0.00 0.00; Br -2.46 -0.07 -0.73; Br 1.49 -1.31 -1.36; Br 0.73 2.21 0.61; Cl -1.79 -3.41 -0.41; Si -2.83 -2.10 0.71; Cl -3.32 -2.95 2.52; Cl -4.76 -1.99 0.01; Cl -1.00 -1.20 1.87"}], "lowest_complexes_found": [{"what": "the reactants' complex", "enthalpy_over_the_free_reactants_at_298_K_kJ_mol": {"ωB97M-V": -52.5, "PW6B95-D3(BJ)": -55.1, "PBE0-D3(BJ)": -53.7, "r²SCAN-D4": -50.6, "range": "4.5 kJ/mol, 8% of their mean size", "signs": "agree"}, "entropy_at_298_K_J_mol_K": -147.1, "parting": ["Sc–Br 2.43 Å, order 1.05", "Si–Cl 2.09 Å, order 0.99"], "forming": ["Sc–Cl 2.62 Å, order 0.37", "Si–Br 4.00 Å, order 0.00"], "charge_on_the_first_reactants_atoms_e": -0.31}]}], "rates": {"°C": [100, 200, 300, 400], "log10_rate_constant_cm3_per_molecule_and_s": {"ωB97M-V": [-21.2, -19.9, -19.0, -18.3], "PW6B95-D3(BJ)": [-20.1, -19.0, -18.2, -17.7], "PBE0-D3(BJ)": [-20.1, -19.0, -18.2, -17.6], "r²SCAN-D4": [-21.1, -19.7, -18.9, -18.2], "CCSD(T)": [-21.1, -19.8, -18.9, -18.2], "range": [1.1, 0.9, 0.8, 0.7]}, "ωB97M-V_log10_chance_per_collision": [-11.6, -10.3, -9.4, -8.8], "ωB97M-V_limited_at_300_°C_by": "a saddle", "ωB97M-V_tunnelling_factor_at_the_highest_saddle": [1.0, 1.0, 1.0, 1.0]}, "run_times": ["search over shapes, conformers and spins, with the learned potential OrbMol-v2, 4 runs (4 to 5 atoms): 10 to 17 s each on 4 vCPUs (AMD EPYC, Intel Xeon).", "ωB97X-D3(BJ) relaxations and vibrations, and single points in four functionals, in PySCF, 4 runs (4 to 5 atoms): 105 to 165 s each on 8 vCPUs (AMD EPYC).", "search for a reaction's path, with the learned potential OrbMol-v2, 2 runs (9 atoms): 127 to 180 s each on 16 vCPUs (AMD EPYC, Intel Xeon).", "ωB97X-D3(BJ) saddle search and vibrations, and single points in four functionals, in PySCF (9 atoms): 3,910 s on 16 vCPUs (AMD EPYC).", "ωB97X-D3(BJ) relaxation of a complex, its vibrations, and single points in four functionals, in PySCF (9 atoms): 1,739 s on 16 vCPUs (AMD EPYC).", "CCSD(T) in a triple-zeta basis, and MP2 in that and a quadruple-zeta one, in PySCF (9 atoms): 7,191 s on 32 vCPUs (AMD EPYC).", "CCSD(T) in a triple-zeta basis, and MP2 in that and a quadruple-zeta one, in PySCF, 4 runs (4 to 5 atoms): 164 to 364 s each on 8 vCPUs (AMD EPYC)."]}